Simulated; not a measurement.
{"material": "Pmn2₁ Cu₂MgSiSe₄(010) on Pnma SrTa₂O₆(101)", "family": "junctions of semiconductors and insulators", "design": {"substrate": "SrTa2O6", "film": "Cu2MgSiSe4", "fit": 1}, "method": "One abrupt interface between two stoichiometric slabs in vacuum, at 0 K, with the film strained to the substrate. Indices are on the axes of each space group's standard setting. Each crystal was relaxed beforehand in r²SCAN+rVV10 in VASP. The learned potential PET-MAD ranked its faces and endings, and with D3 chose the arrangement, and but for magnetic metals and some other magnets set the film's thinning and inner displacements and each slab's far face, which DFT holds as they are. r²SCAN+rVV10 in our DFT code (PAW, 480 eV, dipole correction) relaxed up to 6 Å on each side of the interface, and the same atoms of each slab alone, for up to three pairs of endings. The values are those of the pair with the highest work of separation less the cost of its two cuts, which is the potential's less what the bare slabs gain in DFT. Band edges are those of the unstrained bulk crystals in HSE06, plus any spin–orbit shift from r²SCAN in VASP, lined up by the atoms' potentials in each slab's middle, and followed to the interface along any field there.", "check_against_measurements": {"summary": "The valence offsets were compared with published measurements on 103 pairs, whatever face was measured, and the conduction offsets on 40, many of them derived from measured gaps. They were 0.91 and 0.93 eV off (root mean square). Half of the valence offsets were within 0.38 eV, but 19 missed by over 1 eV, and the worst by 3.9 eV. Sorted afterwards, those with a face that is said to be made neutral by a partly filled plane, or with a warning of a field, did no better than predicting no change, and those with a gap of over 6 eV were about 1.2 eV off. The work and the dipole are unchecked. About a fifth of the library was added after this comparison: most of its magnets, ordered alloys and semimetals, every crystal of over 24 atoms, and those with Pr, Nd or a noble gas.", "properties": {"valence offset": {"bar": "missed, with a mean error in a change of 0.92 eV, against a bar of 0.35 and 1.76 for predicting no change", "least_change_taken_as_resolved": "0.95 eV"}, "conduction offset": {"bar": "missed, with a mean error in a change of 0.70 eV, against a bar of 0.35 and 1.42 for predicting no change", "least_change_taken_as_resolved": "0.95 eV"}}}, "warnings": ["Only those faces of SrTa₂O₆ that have small cells were tried, so it may have one of lower energy.", "Nothing tests how far the two crystals would react in time, or whether this interface could be grown. Other faces, endings or oxygen contents can give very different values."], "caution": "Some of these results are doubtful; see the notes after them.", "substrate": {"formula": "SrTa2O6", "space_group": "Pnma", "lattice_lengths_A": [11.004, 7.622, 5.608], "face": "(101)", "cells_in_the_ending": 1, "outer_planes_before_relaxing": "Sr, SrO₂ at 0.4 Å, O₃ at 1.2 Å, Ta₂O₅ at 1.6 Å (the cut goes through a plane of Sr₂, and leaves it partly filled, with Sr)", "on_the_relaxed_bare_face": "each element's outermost atom lies at a depth of 0.0 Å for Sr, 0.1 Å for O and 1.4 Å for Ta", "hse06_gap_eV": 4.8, "r2scan_rvv10_gap_without_spin_orbit_coupling_eV": 3.81, "spin_orbit_coupling_included": true, "bare_ionisation_energy_eV": 6.16, "bare_electron_affinity_eV": 1.36}, "film": {"formula": "Cu2MgSiSe4", "space_group": "Pmn2_1", "lattice_lengths_A": [7.916, 6.763, 6.495], "face": "(010)", "cells_in_the_ending": 1, "outer_planes_before_relaxing": "Cu₂Se₂, MgSiSe at 1.1 Å, Se at 1.3 Å", "on_the_relaxed_bare_face": "each element's outermost atom lies at a depth of 0.0 Å for Se, 1.0 Å for Cu, 1.2 Å for Si and 1.6 Å for Mg", "note": "The lattice lengths are the unstrained crystal's, and the bare levels the strained film's.", "hse06_gap_eV": 2.12, "r2scan_rvv10_gap_without_spin_orbit_coupling_eV": 1.35, "spin_orbit_coupling_included": true, "bare_ionisation_energy_eV": 5.62, "bare_electron_affinity_eV": 3.51}, "fit": "2 cells of Cu₂MgSiSe₄(010) on 1 of SrTa₂O₆(101), with [100] along [010], in 94.1 Å² and 272 atoms; the film is strained by −3.7% and −4.9% in the plane and +4.5% along its normal", "values": {"valence_offset_eV": 1.95, "conduction_offset_eV": -0.74, "work_of_separation_J_per_m2": 0.56, "shortest_distance_across_A": 1.94, "interface_dipole_eV": 1.41, "alignment": "straddling (type I), with the lower conduction edge in Cu₂MgSiSe₄ and the higher valence edge in Cu₂MgSiSe₄"}, "standard_errors": {"work_of_separation_J_per_m2": 0.01, "valence_offset_eV": 0.03, "conduction_offset_eV": 0.03, "interface_dipole_eV": 0.04, "shortest_distance_across_A": 0.01}, "definitions": {"valence_offset_eV": "The film's valence edge less the substrate's.", "conduction_offset_eV": "The film's conduction edge less the substrate's.", "work_of_separation_J_per_m2": "The energy to part the interface into two relaxed slabs, with the film still strained.", "shortest_distance_across_A": "The shortest distance between an atom of the substrate and one of the film.", "interface_dipole_eV": "How far joining raises the film's levels against the substrate's, from where a common vacuum level puts them.", "standard_errors": "Rough allowances for tied endings, a field in a slab, charge in r²SCAN's bands or a semimetal's gap on the k-mesh. They aren't statistical, and leave out the method's own error."}, "search": ["the learned potential PET-MAD, with D3's dispersion, relaxed 64 placings of 3 pairs of endings, and has a work of separation of 0.56 J/m² for this one", "SrTa₂O₆ ends, before relaxing and in one cell of its face, in Sr, SrO₂ at 0.4 Å, O₃ at 1.2 Å, Ta₂O₅ at 1.6 Å (the cut goes through a plane of Sr₂, and leaves it partly filled, with Sr)", "Cu₂MgSiSe₄ ends, before relaxing and in one cell of its face, in Cu₂Se₂, MgSiSe at 1.1 Å, Se at 1.3 Å"], "other_endings": ["in the same DFT with SrTa₂O₆ ending in another arrangement of the same planes, which ranks 0.00 J/m² behind: valence offset +2.00 eV, conduction offset −0.68 eV, dipole +1.33 eV and work of separation 0.54 J/m², with a bare ionisation energy of 6.29 eV for SrTa₂O₆ and Cu–O nearest across (its joined cell's furthest atom, of Cu, moved 0.79 Å)", "in the same DFT with SrTa₂O₆ ending in O, Sr at 0.4 Å, SrO at 0.7 Å, O₃ at 1.6 Å (the cut goes through a plane of SrO₂, and leaves it partly filled, with O), which ranks 0.10 J/m² behind: valence offset +2.46 eV, conduction offset −0.22 eV, dipole +1.18 eV and work of separation 0.55 J/m², with a bare ionisation energy of 6.91 eV for SrTa₂O₆ and Cu–O nearest across (its joined cell's furthest atom, of O, moved 0.96 Å)", "another pair of endings ties with the first, in this ranking or in the potential's alone, so its values could have come first"], "bonding": "shortest distance across 1.94 Å (Cu–O, the film's atom first); contacts within 1.17 times their covalent radii and 0.7 Å of both atoms' shortest: Cu–O 2.1 per nm² at 1.94 Å, Se–Sr 5.3 per nm² at 3.25–3.42 Å, Mg–Sr 1.1 per nm² at 3.93 Å", "structure": {"cell_A": [[7.622, 0.0, 0.0], [0.0, 12.351, 0.0], [0.0, 0.0, 61.44]], "symbols": "Sr O O Sr O O O O O Ta Ta O O O O Ta Ta O O Ta Ta O O O O Ta Ta O O O O O Sr O O Sr Sr O O Sr O O O O O Ta Ta O O O O Ta Ta O O Ta Ta O O O O Ta Ta O O O O O Sr O O Sr Sr O O Sr O O O O O Ta Ta O O O O Ta Ta O O Ta Ta O O O O Ta Ta O O O O O Sr O O Sr Sr O O Sr O O O O O Ta Ta O O O O Ta Ta O O Ta Ta O O O O Ta Ta O O O O O Sr O O Sr Se Se Cu Cu Se Si Mg Se Se Mg Si Se Cu Cu Se Se Se Se Cu Cu Se Si Mg Se Se Mg Si Se Cu Cu Se Se Se Se Cu Cu Se Si Mg Se Se Mg Si Se Cu Cu Se Se Se Se Cu Cu Se Si Mg Se Se Mg Si Se Cu Cu Se Se Se Se Cu Cu Se Si Mg Se Se Mg Si Se Cu Cu Se Se Se Se Cu Cu Se Si Mg Se Se Mg Si Se Cu Cu Se Se Se Se Cu Cu Se Si Mg Se Se Mg Si Se Cu Cu Se Se Se Se Cu Cu Se Si Mg Se Se Mg Si Se Cu Cu Se Se", "substrate_atoms": 144, "positions_from_the_learned_potential_A": [[1.91, 2.71, 6.89], [4.16, 5.93, 6.99], [7.27, 5.93, 6.99], [5.72, 7.76, 7.14], [5.72, 10.53, 7.51], [7.41, 3.1, 7.87], [4.02, 3.1, 7.87], [0.15, 8.82, 8.14], [3.66, 8.82, 8.14], [7.56, 10.86, 8.25], [3.87, 10.86, 8.25], [1.9, 4.75, 8.25], [4.07, 0.35, 8.3], [7.36, 0.35, 8.3], [1.91, 10.97, 7.95], [7.56, 4.95, 8.46], [3.88, 4.95, 8.46], [1.91, 1.74, 9.05], [5.72, 5.06, 9.18], [0.0, 1.96, 9.59], [3.81, 1.96, 9.59], [5.72, 8.16, 9.73], [3.42, 6.43, 9.86], [0.39, 6.43, 9.85], [5.72, 1.97, 9.96], [0.06, 8.25, 9.98], [3.75, 8.24, 9.98], [7.39, 10.54, 10.05], [4.05, 10.53, 10.05], [0.23, 3.68, 10.35], [3.58, 3.67, 10.35], [1.91, 8.81, 10.37], [1.91, 11.26, 11.26], [3.44, 0.95, 11.22], [0.37, 0.95, 11.22], [1.9, 5.09, 11.54], [5.72, 4.19, 11.56], [4.16, 8.48, 11.94], [7.28, 8.48, 11.94], [5.72, 10.6, 11.99], [5.72, 0.72, 12.71], [7.36, 5.67, 12.86], [4.08, 5.67, 12.86], [0.26, 11.37, 13.1], [3.55, 11.37, 13.1], [7.59, 1.11, 13.17], [3.84, 1.11, 13.17], [1.91, 7.34, 13.17], [4.19, 2.98, 13.33], [7.24, 2.98, 13.33], [1.91, 1.33, 13.5], [7.59, 7.48, 13.54], [3.84, 7.48, 13.54], [1.91, 4.35, 14.01], [5.72, 7.62, 14.12], [0.03, 4.49, 14.59], [3.78, 4.49, 14.59], [5.72, 10.64, 14.64], [3.43, 8.99, 14.81], [0.38, 8.99, 14.81], [5.72, 4.63, 14.96], [0.03, 10.86, 14.97], [3.78, 10.86, 14.97], [7.36, 0.6, 15.04], [4.08, 0.6, 15.04], [0.26, 6.3, 15.28], [3.55, 6.3, 15.28], [1.91, 11.25, 15.42], [1.91, 1.37, 16.18], [3.43, 3.52, 16.2], [0.38, 3.52, 16.2], [1.91, 7.74, 16.56], [5.72, 6.77, 16.57], [4.19, 10.99, 16.93], [7.24, 10.99, 16.93], [5.72, 0.79, 16.95], [5.72, 3.27, 17.71], [7.36, 8.21, 17.85], [4.08, 8.21, 17.85], [0.26, 1.56, 18.09], [3.55, 1.56, 18.09], [7.59, 3.66, 18.16], [3.84, 3.66, 18.16], [1.91, 9.89, 18.17], [4.19, 5.53, 18.32], [7.24, 5.53, 18.32], [1.91, 3.88, 18.49], [7.59, 10.02, 18.54], [3.84, 10.02, 18.54], [1.91, 6.9, 19.01], [5.72, 10.16, 19.12], [0.03, 7.04, 19.59], [3.78, 7.04, 19.59], [5.72, 0.83, 19.63], [3.43, 11.54, 19.8], [0.38, 11.54, 19.8], [5.72, 7.17, 19.96], [0.03, 1.06, 19.96], [3.78, 1.06, 19.96], [7.36, 3.15, 20.03], [4.08, 3.15, 20.03], [0.26, 8.85, 20.27], [3.55, 8.85, 20.27], [1.91, 1.44, 20.42], [1.91, 3.9, 21.17], [3.46, 6.02, 21.19], [0.35, 6.02, 21.19], [1.9, 10.28, 21.58], [5.72, 9.42, 21.63], [4.14, 1.24, 21.9], [7.29, 1.24, 21.9], [5.72, 3.25, 21.87], [5.72, 5.77, 22.74], [7.42, 10.86, 22.81], [4.01, 10.86, 22.81], [0.19, 3.97, 23.14], [3.62, 3.97, 23.14], [7.57, 6.3, 23.13], [3.87, 6.3, 23.13], [1.91, 0.3, 23.24], [4.09, 8.12, 23.27], [7.34, 8.12, 23.27], [1.91, 6.3, 23.39], [0.0, 0.25, 23.54], [3.81, 0.25, 23.54], [1.91, 9.54, 24.08], [5.72, 0.55, 23.91], [0.02, 9.67, 24.72], [3.79, 9.68, 24.72], [5.72, 3.54, 25.35], [3.65, 1.84, 24.94], [0.16, 1.84, 24.94], [5.72, 9.6, 24.71], [0.05, 3.72, 24.95], [3.76, 3.72, 24.95], [7.45, 5.75, 24.98], [3.99, 5.75, 24.98], [0.05, 11.5, 25.27], [3.77, 11.5, 25.27], [1.91, 4.02, 25.6], [1.91, 6.79, 25.96], [3.46, 8.71, 26.26], [0.35, 8.7, 26.26], [5.72, 0.76, 26.24], [3.7, 8.23, 54.55], [0.13, 8.23, 54.55], [3.93, 6.17, 53.56], [7.52, 6.17, 53.57], [1.91, 4.96, 53.37], [1.91, 8.86, 53.29], [5.73, 8.56, 53.04], [5.72, 4.99, 52.72], [1.9, 8.17, 51.07], [1.93, 5.62, 50.9], [5.73, 5.75, 50.58], [5.71, 8.01, 50.56], [3.71, 2.68, 49.65], [0.09, 2.7, 49.65], [3.94, 5.02, 49.43], [7.52, 5.03, 49.43], [3.71, 8.12, 47.34], [0.13, 8.11, 47.35], [3.91, 5.78, 47.13], [7.52, 5.78, 47.12], [1.9, 4.9, 46.2], [1.92, 8.82, 46.14], [5.74, 8.7, 45.93], [5.71, 5.05, 45.76], [1.9, 8.14, 43.95], [1.93, 5.61, 43.78], [5.73, 5.74, 43.57], [5.71, 7.99, 43.51], [3.71, 2.68, 42.58], [0.09, 2.7, 42.58], [3.94, 5.02, 42.36], [7.52, 5.03, 42.36], [3.71, 8.12, 40.28], [0.13, 8.11, 40.28], [3.91, 5.78, 40.06], [7.52, 5.78, 40.06], [1.9, 4.9, 39.13], [1.92, 8.82, 39.07], [5.74, 8.7, 38.86], [5.71, 5.05, 38.69], [1.9, 8.14, 36.88], [1.93, 5.61, 36.71], [5.73, 5.74, 36.5], [5.71, 7.99, 36.44], [3.71, 2.68, 35.52], [0.09, 2.7, 35.52], [3.94, 5.02, 35.29], [7.52, 5.03, 35.3], [3.71, 8.13, 33.18], [0.09, 8.14, 33.18], [3.96, 5.79, 32.98], [7.49, 5.8, 32.98], [1.92, 4.91, 32.15], [1.9, 8.8, 31.97], [5.71, 8.54, 31.62], [5.73, 5.18, 31.48], [1.9, 8.15, 29.74], [1.91, 5.57, 29.72], [5.72, 5.83, 29.24], [5.71, 8.07, 29.11], [3.72, 2.99, 29.16], [0.09, 3.0, 29.16], [3.89, 5.02, 28.12], [7.56, 5.02, 28.12], [3.7, 2.05, 54.55], [0.13, 2.05, 54.55], [3.93, 12.34, 53.56], [7.52, 12.34, 53.57], [1.91, 11.14, 53.37], [1.91, 2.68, 53.29], [5.73, 2.39, 53.04], [5.72, 11.16, 52.72], [1.9, 2.0, 51.07], [1.93, 11.8, 50.9], [5.73, 11.93, 50.58], [5.71, 1.83, 50.56], [3.71, 8.86, 49.65], [0.09, 8.88, 49.65], [3.94, 11.2, 49.43], [7.52, 11.21, 49.43], [3.71, 1.94, 47.34], [0.13, 1.94, 47.35], [3.91, 11.96, 47.13], [7.52, 11.95, 47.12], [1.9, 11.08, 46.2], [1.92, 2.65, 46.14], [5.74, 2.52, 45.93], [5.71, 11.22, 45.76], [1.9, 1.96, 43.95], [1.93, 11.79, 43.78], [5.73, 11.91, 43.57], [5.71, 1.82, 43.51], [3.71, 8.86, 42.58], [0.09, 8.88, 42.58], [3.94, 11.2, 42.36], [7.52, 11.21, 42.36], [3.71, 1.94, 40.28], [0.13, 1.94, 40.28], [3.91, 11.96, 40.06], [7.52, 11.95, 40.06], [1.9, 11.08, 39.13], [1.92, 2.65, 39.07], [5.74, 2.52, 38.86], [5.71, 11.22, 38.69], [1.9, 1.96, 36.88], [1.93, 11.79, 36.71], [5.73, 11.91, 36.5], [5.71, 1.82, 36.44], [3.71, 8.86, 35.52], [0.09, 8.88, 35.52], [3.94, 11.2, 35.29], [7.52, 11.21, 35.3], [3.73, 1.92, 33.25], [0.07, 1.93, 33.25], [3.92, 11.94, 33.0], [7.52, 11.95, 33.0], [1.91, 11.06, 32.12], [1.9, 2.65, 32.14], [5.71, 2.68, 31.84], [5.72, 11.11, 31.75], [1.9, 1.87, 30.0], [1.91, 11.64, 29.7], [5.72, 11.85, 29.62], [5.72, 1.82, 29.44], [3.63, 8.95, 28.2], [0.17, 8.95, 28.21], [3.96, 11.34, 28.31], [7.48, 11.35, 28.31]], "relaxed_positions_A": [[1.91, 2.71, 6.89], [4.16, 5.93, 6.99], [7.27, 5.93, 6.99], [5.72, 7.76, 7.14], [5.72, 10.53, 7.51], [7.41, 3.1, 7.87], [4.02, 3.1, 7.87], [0.15, 8.82, 8.14], [3.66, 8.82, 8.14], [7.56, 10.86, 8.25], [3.87, 10.86, 8.25], [1.9, 4.75, 8.25], [4.07, 0.35, 8.3], [7.36, 0.35, 8.3], [1.91, 10.97, 7.95], [7.56, 4.95, 8.46], [3.88, 4.95, 8.46], [1.91, 1.74, 9.05], [5.72, 5.06, 9.18], [0.0, 1.96, 9.59], [3.81, 1.96, 9.59], [5.72, 8.16, 9.73], [3.42, 6.43, 9.86], [0.39, 6.43, 9.85], [5.72, 1.97, 9.96], [0.06, 8.25, 9.98], [3.75, 8.24, 9.98], [7.39, 10.54, 10.05], [4.05, 10.53, 10.05], [0.23, 3.68, 10.35], [3.58, 3.67, 10.35], [1.91, 8.81, 10.37], [1.91, 11.26, 11.26], [3.44, 0.95, 11.22], [0.37, 0.95, 11.22], [1.9, 5.09, 11.54], [5.72, 4.19, 11.56], [4.16, 8.48, 11.94], [7.28, 8.48, 11.94], [5.72, 10.6, 11.99], [5.72, 0.72, 12.71], [7.36, 5.67, 12.86], [4.08, 5.67, 12.86], [0.26, 11.37, 13.1], [3.55, 11.37, 13.1], [7.59, 1.11, 13.17], [3.84, 1.11, 13.17], [1.91, 7.34, 13.17], [4.19, 2.98, 13.33], [7.24, 2.98, 13.33], [1.91, 1.33, 13.5], [7.59, 7.48, 13.54], [3.84, 7.48, 13.54], [1.91, 4.35, 14.01], [5.72, 7.62, 14.12], [0.03, 4.49, 14.59], [3.78, 4.49, 14.59], [5.72, 10.64, 14.64], [3.43, 8.99, 14.81], [0.38, 8.99, 14.81], [5.72, 4.63, 14.96], [0.03, 10.86, 14.97], [3.78, 10.86, 14.97], [7.36, 0.6, 15.04], [4.08, 0.6, 15.04], [0.26, 6.3, 15.28], [3.55, 6.3, 15.28], [1.91, 11.25, 15.42], [1.91, 1.37, 16.18], [3.43, 3.52, 16.2], [0.38, 3.52, 16.2], [1.91, 7.74, 16.56], [5.72, 6.77, 16.57], [4.19, 10.99, 16.93], [7.24, 10.99, 16.93], [5.72, 0.79, 16.95], [5.72, 3.27, 17.71], [7.36, 8.21, 17.85], [4.08, 8.21, 17.85], [0.26, 1.56, 18.09], [3.55, 1.56, 18.09], [7.59, 3.66, 18.16], [3.84, 3.66, 18.16], [1.91, 9.89, 18.17], [4.19, 5.53, 18.32], [7.24, 5.53, 18.32], [1.91, 3.88, 18.49], [7.59, 10.02, 18.54], [3.84, 10.02, 18.54], [1.91, 6.9, 19.01], [5.72, 10.16, 19.12], [0.03, 7.04, 19.59], [3.78, 7.04, 19.59], [5.72, 0.83, 19.63], [3.43, 11.54, 19.8], [0.38, 11.54, 19.8], [5.72, 7.17, 19.96], [0.03, 1.06, 19.96], [3.78, 1.06, 19.96], [7.36, 3.15, 20.03], [4.08, 3.15, 20.03], [0.26, 8.85, 20.27], [3.55, 8.85, 20.27], [1.91, 1.44, 20.42], [1.91, 3.89, 21.17], [3.45, 6.02, 21.19], [0.36, 6.02, 21.19], [1.91, 10.26, 21.59], [5.72, 9.42, 21.62], [4.15, 1.25, 21.9], [7.28, 1.25, 21.9], [5.72, 3.29, 21.85], [5.72, 5.79, 22.74], [7.42, 10.86, 22.81], [4.02, 10.86, 22.81], [0.2, 3.99, 23.14], [3.62, 3.99, 23.14], [7.57, 6.3, 23.13], [3.86, 6.3, 23.13], [1.91, 0.28, 23.22], [4.09, 8.12, 23.27], [7.34, 8.12, 23.27], [1.91, 6.33, 23.4], [-0.0, 0.26, 23.54], [3.81, 0.26, 23.53], [1.91, 9.54, 24.08], [5.72, 0.54, 23.91], [0.02, 9.68, 24.71], [3.79, 9.68, 24.71], [5.72, 3.54, 25.36], [3.64, 1.84, 24.92], [0.17, 1.84, 24.92], [5.72, 9.6, 24.74], [0.05, 3.73, 24.96], [3.76, 3.73, 24.96], [7.45, 5.74, 24.98], [3.99, 5.74, 24.98], [0.05, 11.5, 25.27], [3.77, 11.5, 25.27], [1.91, 4.01, 25.62], [1.91, 6.79, 25.97], [3.45, 8.71, 26.25], [0.36, 8.71, 26.25], [5.72, 0.73, 26.23], [3.7, 8.22, 54.57], [0.13, 8.22, 54.57], [3.93, 6.16, 53.58], [7.52, 6.16, 53.59], [1.91, 4.95, 53.39], [1.91, 8.85, 53.31], [5.73, 8.55, 53.06], [5.72, 4.98, 52.74], [1.9, 8.16, 51.09], [1.93, 5.61, 50.92], [5.73, 5.75, 50.6], [5.71, 8.0, 50.58], [3.71, 2.67, 49.67], [0.09, 2.69, 49.67], [3.94, 5.01, 49.45], [7.52, 5.03, 49.45], [3.71, 8.11, 47.37], [0.13, 8.11, 47.37], [3.91, 5.78, 47.15], [7.52, 5.77, 47.14], [1.9, 4.89, 46.22], [1.92, 8.81, 46.16], [5.74, 8.69, 45.95], [5.71, 5.04, 45.78], [1.9, 8.13, 43.97], [1.93, 5.61, 43.8], [5.73, 5.73, 43.59], [5.71, 7.98, 43.53], [3.71, 2.67, 42.6], [0.09, 2.69, 42.61], [3.94, 5.01, 42.38], [7.52, 5.03, 42.38], [3.71, 8.11, 40.3], [0.13, 8.11, 40.31], [3.91, 5.78, 40.08], [7.52, 5.77, 40.08], [1.9, 4.89, 39.16], [1.92, 8.81, 39.09], [5.74, 8.69, 38.88], [5.71, 5.04, 38.71], [1.9, 8.13, 36.91], [1.93, 5.61, 36.74], [5.73, 5.73, 36.52], [5.71, 7.98, 36.46], [3.71, 2.67, 35.54], [0.09, 2.69, 35.54], [3.94, 5.01, 35.32], [7.52, 5.03, 35.32], [3.72, 8.12, 33.21], [0.08, 8.12, 33.21], [3.95, 5.78, 33.01], [7.5, 5.79, 33.01], [1.91, 4.91, 32.15], [1.9, 8.79, 32.0], [5.71, 8.55, 31.63], [5.73, 5.19, 31.49], [1.9, 8.19, 29.75], [1.91, 5.61, 29.71], [5.72, 5.82, 29.24], [5.71, 8.07, 29.12], [3.72, 2.98, 29.16], [0.09, 2.98, 29.16], [3.87, 5.02, 28.13], [7.57, 5.02, 28.13], [3.7, 2.05, 54.57], [0.13, 2.05, 54.57], [3.93, 12.33, 53.58], [7.52, 12.33, 53.59], [1.91, 11.13, 53.39], [1.91, 2.67, 53.31], [5.73, 2.38, 53.06], [5.72, 11.15, 52.74], [1.9, 1.99, 51.09], [1.93, 11.79, 50.92], [5.73, 11.92, 50.6], [5.71, 1.82, 50.58], [3.71, 8.85, 49.67], [0.09, 8.87, 49.67], [3.94, 11.19, 49.45], [7.52, 11.2, 49.45], [3.71, 1.93, 47.37], [0.13, 1.93, 47.37], [3.91, 11.95, 47.15], [7.52, 11.94, 47.14], [1.9, 11.07, 46.22], [1.92, 2.64, 46.16], [5.74, 2.52, 45.95], [5.71, 11.22, 45.78], [1.9, 1.95, 43.97], [1.93, 11.78, 43.8], [5.73, 11.9, 43.59], [5.71, 1.81, 43.53], [3.71, 8.85, 42.6], [0.09, 8.87, 42.61], [3.94, 11.19, 42.38], [7.52, 11.2, 42.38], [3.71, 1.93, 40.3], [0.13, 1.93, 40.31], [3.91, 11.95, 40.08], [7.52, 11.94, 40.08], [1.9, 11.07, 39.16], [1.92, 2.64, 39.09], [5.74, 2.52, 38.88], [5.71, 11.22, 38.71], [1.9, 1.95, 36.91], [1.93, 11.78, 36.74], [5.73, 11.9, 36.52], [5.71, 1.81, 36.46], [3.71, 8.85, 35.54], [0.09, 8.87, 35.54], [3.94, 11.19, 35.32], [7.52, 11.2, 35.32], [3.74, 1.92, 33.27], [0.07, 1.93, 33.28], [3.92, 11.94, 33.03], [7.53, 11.95, 33.03], [1.91, 11.05, 32.17], [1.9, 2.64, 32.15], [5.71, 2.69, 31.86], [5.72, 11.12, 31.76], [1.9, 1.86, 30.01], [1.91, 11.62, 29.74], [5.72, 11.86, 29.62], [5.72, 1.83, 29.46], [3.67, 8.96, 28.16], [0.13, 8.96, 28.16], [3.95, 11.34, 28.33], [7.49, 11.34, 28.33]], "largest_force_eV_per_A": 0.062}, "notes_on_the_results": {"warnings": ["SrTa₂O₆'s bare levels, and so the dipole, are those of its partly filled plane, and may be far from a real surface's. So may the line-up, where the crystals hardly bond.", "In the slab of Cu₂MgSiSe₄, the elements' potentials have shifted from the bulk's by amounts that differ by 0.27 eV, and their mean places its edges.", "The joined cell has rearranged, moving an atom of Sr in SrTa₂O₆ by 1.3 Å, and another search could end elsewhere."]}, "run_times": ["structure search with the learned potential PET-MAD and D3 (272 atoms): 1,464 s on 16 vCPUs (AMD EPYC).", "r²SCAN+rVV10 potentials and edges of a bulk crystal in our DFT code, 2 runs (16 to 36 atoms): 10 to 14 s each on 16 vCPUs (AMD EPYC).", "HSE06 band edges of a bulk crystal in our DFT code (36 atoms): 20 s on 60 vCPUs (AMD EPYC).", "HSE06 band edges of a bulk crystal in our DFT code (16 atoms): 12 s on 16 vCPUs (Intel Xeon).", "r²SCAN+rVV10 relaxation of a slab in our DFT code, 7 runs (128 to 272 atoms): 124 to 3,094 s each on 16 vCPUs (AMD EPYC, Intel Xeon).", "r²SCAN+rVV10 single point of a slab in our DFT code, 3 runs (272 atoms): 399 to 695 s each on 60 vCPUs (Intel Xeon).", "r²SCAN+rVV10 single point of a slab in our DFT code, 4 runs (128 to 144 atoms): 95 to 178 s each on 16 vCPUs (AMD EPYC, Intel Xeon)."]}